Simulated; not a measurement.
{"property": "nucleation of a metal on a surface: a small cluster, flat against heaped", "metal": "Fe", "atoms": 5, "substrate": "α-cristobalite SiO₂(101) with 4.9 single silanols per nm²", "series": ["Fe clusters on α-cristobalite SiO₂(101) with 4.9 single silanols per nm², by the number of atoms", "Clusters of 5 atoms on α-cristobalite SiO₂(101) with 4.9 single silanols per nm², by the metal", "Clusters of 5 Fe atoms, by the substrate"], "slab": "The slab was cut from the bulk crystal, with two sheets of tetrahedra. Its lowest layers are held at the bulk's places, and their cut bonds are capped with H. Its top was annealed with the learned potential PET-MAD-S 1.6, and r²SCAN+rVV10 then chose among several forms. Its cell has 112 atoms.", "method": "Plane-wave PAW DFT, with a dipole correction, a 2×2 k-mesh and 0.03 eV of Gaussian smearing, from which the energies are extrapolated to none. r²SCAN+rVV10 (cutoff 570 eV) chose the structures. PBEsol (510 eV) and rev-vdW-DF2 (510 eV) relaxed those again wherever they give a value, with no wider search. All are on r²SCAN+rVV10's lattice. In the DFT code each final energy had a search for lower electronic states with collinear spins, which doesn't try every magnetic order. There is no spin–orbit, zero-point or thermal term, and no vibrations were calculated. The free atom is in each method's lowest state, which needn't be the real atom's.", "search": "The learned potentials PET-MAD-S v1.6.0 and PET-OMat-S v1.0.0 (with D3) and a third one relaxed 510 random, grown and altered starts, and any that split or came within 4.3 Å of its periodic image was dropped. r²SCAN+rVV10 at 450 eV on a 1×1 k-mesh shifted off Γ began to relax 24 of their low structures, and went on with 9, of which 3 had the full settings. A potential also chose some of the relaxations' steps, but every structure here ends on DFT's own forces (at most 0.06 eV/Å, or 0.08 in the other relaxed methods).", "definitions": "A cluster is heaped if an atom sits on top of others, or stands over 1.2 Å above one and clearly further from the slab, so an upright one counts. Any other is called flat, and can be tilted, puckered or even three-dimensional. Either may be a saddle. One under which a bond of the slab has parted counts apart, as reacted. Reactions, alloying and defects weren't searched for. But for their difference, the energies are of the lower of flat and heaped, and a positive binding is a gain.", "known_errors": "This method missed our own marks against measurements. In r²SCAN+rVV10, dimers' binding on metals had a median error of 47% (0.09 eV; always guessing the measured median gives 34%), too strong in 6 of 14, with the right sign in 10 of 11 changes over 0.1 eV. Lone atoms' binding, nearly all on metals, had a median error of 26% (0.53 eV; always guessing the measured median gives 15%), too strong in 21 of 26, with the right sign in 48 of 62 changes over 0.1 eV. Whether the flat cluster of six is the lower gave the observed wetting in 50 of 59 pairs, and wrongly said 'wets' in 9 and 'does not wet' in 0, while guessing that metals alone are wetted gets 50. No nitride, silica or passivated face was among these. A search of twice the effort from another seed, on 25 random pairs of this sort, ended over 0.1 eV lower for 8 of 129 structures and as much higher for 1 (by at most 1.2 eV, or 11% of that one's binding against free atoms). It found 6 forms that the first hadn't, and missed 3. With a denser mesh (and a metal one layer thicker) or a wider sheet, the binding per atom of 12 clusters of four against free atoms moved by at most 0.09 eV (2%). Heaped less flat moved by at most 0.11 eV (10% of its mean size), but for one case whose new search missed the lowest heap, by 2.0 eV.", "doubts": ["Some of these results are doubtful; see the notes after them."], "note": "Its flat form's atoms differ in height by 1.0 Å, so that form isn't a level layer.", "energies_eV": {"heaped less flat, for the whole cluster (positive if flat is lower)": {"r²SCAN+rVV10": -2.3, "PBEsol": -1.74}, "binding per atom, against lone adatoms": {"r²SCAN+rVV10": 1.66, "PBEsol": 2.31, "rev-vdW-DF2": 2.01}, "binding of the last atom, against a lone adatom": {"r²SCAN+rVV10": 2.73, "PBEsol": 3.18, "rev-vdW-DF2": 2.8}, "energy per atom over the bulk metal": {"r²SCAN+rVV10": 2.42, "PBEsol": 2.58, "rev-vdW-DF2": 2.37}, "binding per atom, against free atoms": {"r²SCAN+rVV10": 2.47, "PBEsol": 3.08, "rev-vdW-DF2": 2.67}, "binding against two clusters, of 3 and 2 atoms": {"r²SCAN+rVV10": 3.83, "PBEsol": 3.98, "rev-vdW-DF2": 3.57}}, "agreement_on_the_sign": {"heaped less flat, for the whole cluster (positive if flat is lower)": "all 2 methods agree", "binding per atom, against lone adatoms": "all 3 methods agree"}, "changes_of_form": ["In rev-vdW-DF2 the flat cluster became heaped.", "Of the flat structures that r²SCAN+rVV10 followed, 8 became heaped. So the one that is given may be barely stable, or a saddle."], "reacted_over_the_lowest_intact_in_r²SCAN+rVV10_eV": -1.67, "structures_in_r²SCAN+rVV10": {"surface_cell_ang": [[12.86, 0.0], [-2.05, 12.69]], "flat": {"shape": "three-dimensional", "raised_atoms": 0, "distances_between_neighbours_ang": [2.2, 2.21, 2.26, 2.29, 2.31, 2.32, 2.52], "each_atom's_nearest_in_the_slab_ang": ["O 2.20", "O 2.14", "O 2.25", "O 2.24", "O 2.06"], "heights_over_the_clean_slab's_highest_atom_but_H_ang": [1.28, 0.37, 0.56, 1.26, 1.33], "largest_move_of_a_slab_atom_but_H_ang": 0.63, "bader_charge_e": 0.59, "atoms'_Hirshfeld_moments_muB": [2.9, 2.6, 2.7, 3.0, 2.8], "moment_of_the_cell_muB": 14.0, "highest_filled_and_lowest_empty_level_on_the_mesh_from_the_vacuum_eV": [-3.13, -2.73], "binding_within_the_cluster_lifted_off_and_frozen_eV": 9.25, "binding_of_that_frozen_cluster_to_the_slab_eV": 0.79, "distance_to_its_periodic_image_ang": 9.2, "atoms_from_its_middle_ang": ["Fe -1.53 -0.52 0.32", "Fe 0.81 -0.36 -0.59", "Fe -0.61 1.42 -0.40", "Fe 1.47 1.68 0.30", "Fe -0.14 -2.23 0.37"], "nearest_slab_atoms_ang": ["O 0.33 -3.72 -0.97", "O 1.77 -1.35 -2.22", "O -3.29 0.13 -0.85", "O 2.56 2.88 -1.25", "O -1.84 1.82 -2.24", "Si 0.48 -2.46 -2.09", "H -4.09 -0.40 -0.72", "H 3.52 2.99 -1.09", "H -2.54 -3.02 -0.84", "H 0.38 -4.68 -1.14", "O -0.87 -1.76 -2.71", "O 0.66 2.01 -3.14", "Si -0.82 2.61 -3.28", "Si 2.21 2.26 -2.76", "Si -3.11 0.79 -2.35", "Si 2.82 -0.68 -3.27"]}, "heaped": {"shape": "three-dimensional", "raised_atoms": 3, "distances_between_neighbours_ang": [2.32, 2.32, 2.32, 2.34, 2.34, 2.36, 2.36, 2.38, 2.4], "each_atom's_nearest_in_the_slab_ang": ["H 2.51", "O 2.10", "O 2.09", "H 3.04", "H 2.68"], "heights_over_the_clean_slab's_highest_atom_but_H_ang": [2.41, 1.12, 0.61, 2.48, 2.56], "largest_move_of_a_slab_atom_but_H_ang": 0.34, "bader_charge_e": 0.21, "atoms'_Hirshfeld_moments_muB": [3.2, 3.1, 2.8, 3.4, 3.4], "moment_of_the_cell_muB": 16.0, "highest_filled_and_lowest_empty_level_on_the_mesh_from_the_vacuum_eV": [-3.88, -3.29], "binding_within_the_cluster_lifted_off_and_frozen_eV": 10.83, "binding_of_that_frozen_cluster_to_the_slab_eV": 1.51, "distance_to_its_periodic_image_ang": 9.4, "atoms_from_its_middle_ang": ["Fe 0.15 1.23 0.57", "Fe 1.78 0.16 -0.71", "Fe -0.51 -0.09 -1.23", "Fe 0.35 -1.16 0.64", "Fe -1.76 -0.15 0.72"], "nearest_slab_atoms_ang": ["O -0.88 -0.92 -3.11", "O 3.36 -0.01 -2.08", "H -0.32 2.64 -1.45", "H -2.01 -2.21 -0.97", "H 4.28 0.21 -1.81", "Si 0.20 -0.24 -4.17", "O 0.33 1.33 -3.86", "H 2.32 3.19 -1.49", "Si -2.13 -2.02 -3.19", "O -2.30 -2.73 -1.76", "Si 3.19 -0.56 -3.64", "O 1.65 -0.91 -3.92"]}, "reacted": {"shape": "three-dimensional", "distances_between_neighbours_ang": [2.28, 2.32, 2.36, 2.36, 2.37, 2.38, 2.39, 2.4, 2.44], "each_atom's_nearest_in_the_slab_ang": ["H 1.79, O 1.89", "H 1.86", "O 2.11, H 2.36", "H 1.77, O 2.08", "H 3.32"], "heights_over_the_clean_slab's_highest_atom_but_H_ang": [1.45, 3.48, 1.64, 1.72, 3.08], "slab_bonds_parted": {"H–O": 1}, "largest_move_of_a_slab_atom_but_H_ang": 0.45, "bader_charge_e": 1.23, "atoms'_Hirshfeld_moments_muB": [3.0, 3.1, 3.2, 3.0, 3.5], "moment_of_the_cell_muB": 16.0, "highest_filled_and_lowest_empty_level_on_the_mesh_from_the_vacuum_eV": [-3.86, -3.08], "distance_to_its_periodic_image_ang": 9.5, "atoms_from_its_middle_ang": ["Fe -0.57 1.69 -0.82", "Fe -0.33 0.49 1.20", "Fe -0.98 -0.71 -0.63", "Fe 1.24 0.15 -0.55", "Fe 0.64 -1.63 0.81"], "nearest_slab_atoms_ang": ["H 0.82 1.65 0.30", "O -1.57 2.45 -2.24", "O 2.32 -0.56 -2.19", "O -1.60 -0.82 -2.65", "H -1.80 0.14 -2.68", "H 2.32 -1.53 -2.14", "Si -1.27 3.22 -3.59", "Si 2.50 0.12 -3.69"]}}, "lone_adatom": {"binding_against_the_free_atom_eV": {"r²SCAN+rVV10": 0.81, "PBEsol": 0.77, "rev-vdW-DF2": 0.66}, "in_r²SCAN+rVV10": {"each_atom's_nearest_in_the_slab_ang": ["O 2.05"], "heights_over_the_clean_slab's_highest_atom_but_H_ang": [1.07], "largest_move_of_a_slab_atom_but_H_ang": 0.45, "bader_charge_e": 0.14, "atoms'_Hirshfeld_moments_muB": [3.9], "moment_of_the_cell_muB": 4.0, "highest_filled_and_lowest_empty_level_on_the_mesh_from_the_vacuum_eV": [-4.46, -2.53]}}, "free_atom's_unpaired_electrons": {"r²SCAN+rVV10": 4.0, "PBEsol": 4.0, "rev-vdW-DF2": 4.0, "HSE06+D3(BJ)": 4.0}, "bulk_metal_cohesive_energy_eV": {"r²SCAN+rVV10": 4.88, "PBEsol": 5.66, "rev-vdW-DF2": 5.03}, "clean_slab_in_r²SCAN+rVV10": {"band_edges_from_the_vacuum_on_a_2x2_mesh_through_Gamma_eV": [-8.31, -1.59]}, "other_runs": "Those of the lone adatom, the clean slab and the other references are in this pair's record of two atoms, and each smaller cluster's in its own.", "notes_on_the_results": {"doubts": ["Under the flat cluster of 4, a slab atom over 4.5 Å away moved by 1.2 Å, so its energy may include a change of the surface itself.", "Under the heaped cluster of 4, a slab atom over 4.5 Å away moved by 1.6 Å, so its energy may include a change of the surface itself.", "Under the flat cluster, a slab atom over 4.5 Å away moved by 1.6 Å, so its energy may include a change of the surface itself.", "With 2, 3, 4 and 5 Fe a reacted structure lies lower in r²SCAN+rVV10, so the intact ones that the energies use are only metastable.", "The program questioned the state or energy of the lone adatom in HSE06+D3(BJ) (dispersion_reference_change)."]}, "run_times": ["relaxations with a learned potential, and not DFT, 4 runs (117 atoms): 1 to 29 s each on one shared H100.", "search for a cluster's structures on the learned potential PET-MAD-S v1.6.0 (117 atoms): 2,013 s on 8 vCPUs (AMD EPYC).", "search for a cluster's structures on the learned potential PET-OMat-S v1.0.0 (117 atoms): 828 s on 8 vCPUs (Intel Xeon).", "r²SCAN+rVV10 points of a first look at a cluster (first steps chosen on PET-MAD-S v1.6.0, corrected to them), in the DFT code, 10 runs (117 atoms): 140 to 548 s each on 8 vCPUs (AMD EPYC, AMD EPYC 9755, Intel Xeon).", "r²SCAN+rVV10 points of a first look at a cluster (first steps chosen on PET-OMat-S v1.0.0, corrected to them), in the DFT code, 11 runs (117 atoms): 297 to 549 s each on 8 vCPUs (AMD EPYC, AMD EPYC 9755, Intel Xeon).", "r²SCAN+rVV10 points of a first look at a cluster, in the DFT code, 3 runs (117 atoms): 161 to 867 s each on 8 vCPUs (AMD EPYC, AMD EPYC 9755, Intel Xeon).", "r²SCAN+rVV10 points that relax a cluster (first steps chosen on PET-MAD-S v1.6.0, corrected to them), in the DFT code, 4 runs (117 atoms): 507 to 2,413 s each on 8 vCPUs (AMD EPYC).", "r²SCAN+rVV10 points that relax a cluster (first steps chosen on PET-OMat-S v1.0.0, corrected to them), in the DFT code, 2 runs (117 atoms): 403 to 3,102 s each on 8 vCPUs (AMD EPYC, Intel Xeon).", "r²SCAN+rVV10 points that relax a cluster, in the DFT code, 3 runs (117 atoms): 205 to 772 s each on 8 vCPUs (AMD EPYC, Intel Xeon).", "r²SCAN+rVV10 points that relax a cluster, with the search for lower states (first steps chosen on PET-MAD-S v1.6.0, corrected to them), in the DFT code, 2 runs (117 atoms): 1,563 to 6,950 s each on 16 vCPUs (Intel Xeon).", "r²SCAN+rVV10 points that relax a cluster, with the search for lower states, in the DFT code (117 atoms): 1,488 s on 16 vCPUs (Intel Xeon).", "PBEsol points that relax a cluster, with the search for lower states (first steps chosen on PET-MAD-S v1.6.0, corrected to them), in the DFT code (117 atoms): 2,167 s on 16 vCPUs (Intel Xeon).", "PBEsol points that relax a cluster, with the search for lower states, in the DFT code, 2 runs (117 atoms): 301 to 355 s each on 16 vCPUs (AMD EPYC).", "rev-vdW-DF2 points that relax a cluster, with the search for lower states (first steps chosen on PET-MAD-S v1.6.0, corrected to them), in the DFT code (117 atoms): 1,403 s on 16 vCPUs (Intel Xeon).", "r²SCAN+rVV10 single points of a cluster lifted off its slab, with the search for lower states, in the DFT code, 2 runs (5 atoms): 255 to 1,065 s each on 8 vCPUs (AMD EPYC, AMD EPYC 9755).", "rev-vdW-DF2 points that relax a cluster, with the search for lower states, in the DFT code (117 atoms): 515 s on 16 vCPUs (AMD EPYC)."]}